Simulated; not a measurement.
{"material": "Pnma TaVO₅(100) on Fm-3m LiCl(100)", "family": "junctions of semiconductors and insulators", "design": {"substrate": "LiCl", "film": "TaVO5", "fit": 1}, "method": "One abrupt interface between two stoichiometric slabs in vacuum, at 0 K, with the film strained to the substrate. Indices are on the axes of each space group's standard setting. Each crystal was relaxed beforehand in r²SCAN+rVV10 in VASP. The learned potential PET-MAD ranked its faces and endings, and with D3 chose the arrangement, and but for magnetic metals and some other magnets set the film's thinning and inner displacements and each slab's far face, which DFT holds as they are. r²SCAN+rVV10 in our DFT code (PAW, 480 eV, dipole correction) relaxed up to 6 Å on each side of the interface, and the same atoms of each slab alone, for up to three pairs of endings. The values are those of the pair with the highest work of separation less the cost of its two cuts, which is the potential's less what the bare slabs gain in DFT. Band edges are those of the unstrained bulk crystals in HSE06, plus any spin–orbit shift from r²SCAN in VASP, lined up by the atoms' potentials in each slab's middle, and followed to the interface along any field there.", "check_against_measurements": {"summary": "The valence offsets were compared with published measurements on 103 pairs, whatever face was measured, and the conduction offsets on 40, many of them derived from measured gaps. They were 0.91 and 0.93 eV off (root mean square). Half of the valence offsets were within 0.38 eV, but 19 missed by over 1 eV, and the worst by 3.9 eV. Sorted afterwards, those with a face that is said to be made neutral by a partly filled plane, or with a warning of a field, did no better than predicting no change, and those with a gap of over 6 eV were about 1.2 eV off. The work and the dipole are unchecked. About a fifth of the library was added after this comparison: most of its magnets, ordered alloys and semimetals, every crystal of over 24 atoms, and those with Pr, Nd or a noble gas.", "properties": {"valence offset": {"bar": "missed, with a mean error in a change of 0.92 eV, against a bar of 0.35 and 1.76 for predicting no change", "least_change_taken_as_resolved": "0.95 eV"}, "conduction offset": {"bar": "missed, with a mean error in a change of 0.70 eV, against a bar of 0.35 and 1.42 for predicting no change", "least_change_taken_as_resolved": "0.95 eV"}}}, "known_limit": "Our DFT code often warns that a k-mesh, which is shifted off Γ, lacks the crystal's symmetry. For 107 bulk crystals with that warning, the HSE06 gaps were within 0.1 eV of VASP's. Its effect on the slabs is untested.", "warnings": ["Only those faces of TaVO₅ that have small cells were tried, so it may have one of lower energy.", "Nothing tests how far the two crystals would react in time, or whether this interface could be grown. Other faces, endings or oxygen contents can give very different values."], "substrate": {"formula": "LiCl", "space_group": "Fm-3m", "lattice_lengths_A": [5.083, 5.083, 5.083], "face": "(100)", "cells_in_the_ending": 1, "outer_planes_before_relaxing": "LiCl, LiCl at 2.5 Å", "on_the_relaxed_bare_face": "each element's outermost atom lies at a depth of 0.0 Å for Cl and 0.2 Å for Li", "hse06_gap_eV": 7.89, "r2scan_rvv10_gap_without_spin_orbit_coupling_eV": 7.33, "spin_orbit_coupling_included": false, "bare_ionisation_energy_eV": 7.85, "bare_electron_affinity_eV": -0.05}, "film": {"formula": "TaVO5", "space_group": "Pnma", "lattice_lengths_A": [11.886, 5.54, 6.951], "face": "(100)", "cells_in_the_ending": 1, "outer_planes_before_relaxing": "O, V at 1.7 Å, O₂ at 2.1 Å, TaO at 2.7 Å", "on_the_relaxed_bare_face": "each element's outermost atom lies at a depth of 0.0 Å for O, 1.5 Å for V and 2.8 Å for Ta", "note": "The lattice lengths are the unstrained crystal's, and the bare levels the strained film's.", "hse06_gap_eV": 3.5, "r2scan_rvv10_gap_without_spin_orbit_coupling_eV": 2.52, "spin_orbit_coupling_included": true, "bare_ionisation_energy_eV": 9.39, "bare_electron_affinity_eV": 5.89}, "fit": "2 cells of TaVO₅(100) on 6 of LiCl(100), with [001] along [011], in 77.5 Å² and 208 atoms; the film is strained by +3.4% and −2.7% in the plane and −0.4% along its normal", "values": {"valence_offset_eV": -2.02, "conduction_offset_eV": -6.41, "work_of_separation_J_per_m2": 0.17, "shortest_distance_across_A": 2.07, "interface_dipole_eV": -0.48, "alignment": "staggered (type II), with the lower conduction edge in TaVO₅ and the higher valence edge in LiCl"}, "standard_errors": {}, "definitions": {"valence_offset_eV": "The film's valence edge less the substrate's.", "conduction_offset_eV": "The film's conduction edge less the substrate's.", "work_of_separation_J_per_m2": "The energy to part the interface into two relaxed slabs, with the film still strained.", "shortest_distance_across_A": "The shortest distance between an atom of the substrate and one of the film.", "interface_dipole_eV": "How far joining raises the film's levels against the substrate's, from where a common vacuum level puts them."}, "search": ["the learned potential PET-MAD, with D3's dispersion, relaxed 32 placings, and has a work of separation of 0.26 J/m² for this one", "LiCl ends, before relaxing and in one cell of its face, in LiCl, LiCl at 2.5 Å", "TaVO₅ ends, before relaxing and in one cell of its face, in O, V at 1.7 Å, O₂ at 2.1 Å, TaO at 2.7 Å"], "other_endings": [], "bonding": "shortest distance across 2.07 Å (O–Li, the film's atom first); contacts within 1.17 times their covalent radii and 0.7 Å of both atoms' shortest: O–Li 2.6 per nm² at 2.07–2.11 Å", "structure": {"cell_A": [[7.188, 0.0, 0.0], [0.0, 10.782, 0.0], [0.0, 0.0, 57.6]], "symbols": "Li Cl Li Cl Li Cl Li Cl Li Cl Li Cl Li Cl Li Cl Li Cl Li Cl Li Cl Li Cl Li Cl Li Cl Li Cl Li Cl Li Cl Li Cl Li Cl Li Cl Li Cl Li Cl Li Cl Li Cl Li Cl Li Cl Li Cl Li Cl Li Cl Li Cl Li Cl Li Cl Li Cl Li Cl Li Cl Li Cl Li Cl Li Cl Li Cl Li Cl Li Cl Li Cl Li Cl Li Cl Li Cl Li Cl Li Cl Li Cl O V O O O Ta O O Ta O O O V O O V O O O Ta O O Ta O O O V O O V O O O Ta O O Ta O O O V O O V O O O Ta O O Ta O O O V O O V O O O Ta O O Ta O O O V O O V O O O Ta O O Ta O O O V O O V O O O Ta O O Ta O O O V O O V O O O Ta O O Ta O O O V O", "substrate_atoms": 96, "positions_from_the_learned_potential_A": [[1.8, 1.8, 6.84], [0.0, 10.78, 6.67], [0.01, 0.01, 9.21], [1.8, 1.79, 9.27], [1.8, 1.8, 11.79], [0.0, 0.0, 11.79], [0.0, 0.0, 14.33], [1.8, 1.8, 14.33], [1.8, 1.8, 16.88], [0.0, 0.0, 16.88], [0.0, 0.0, 19.42], [1.8, 1.8, 19.42], [1.75, 1.79, 22.14], [0.0, 0.01, 21.95], [7.19, 10.71, 24.8], [1.82, 1.79, 24.61], [1.8, 5.39, 6.84], [0.0, 3.59, 6.67], [0.01, 3.6, 9.21], [1.8, 5.39, 9.27], [1.8, 5.39, 11.79], [-0.0, 3.59, 11.79], [-0.0, 3.59, 14.33], [1.8, 5.39, 14.33], [1.8, 5.39, 16.88], [-0.0, 3.59, 16.88], [-0.0, 3.59, 19.42], [1.8, 5.39, 19.42], [1.79, 5.38, 22.05], [7.19, 3.59, 21.96], [7.15, 3.66, 24.69], [1.84, 5.43, 24.49], [1.8, 8.99, 6.84], [0.0, 7.19, 6.67], [0.01, 7.19, 9.21], [1.8, 8.98, 9.27], [1.8, 8.98, 11.79], [-0.0, 7.19, 11.79], [-0.0, 7.19, 14.33], [1.8, 8.98, 14.33], [1.8, 8.98, 16.88], [-0.0, 7.19, 16.88], [-0.0, 7.19, 19.42], [1.8, 8.98, 19.42], [1.78, 9.02, 22.04], [0.0, 7.19, 21.9], [7.19, 7.18, 24.34], [1.85, 8.94, 24.46], [5.39, 1.8, 6.84], [3.6, 10.78, 6.67], [3.6, 0.01, 9.21], [5.39, 1.79, 9.27], [5.39, 1.8, 11.79], [3.59, -0.0, 11.79], [3.59, -0.0, 14.33], [5.39, 1.8, 14.33], [5.39, 1.8, 16.88], [3.59, -0.0, 16.88], [3.59, -0.0, 19.42], [5.39, 1.8, 19.42], [5.44, 1.8, 22.13], [3.6, 0.02, 21.93], [3.6, 0.02, 24.36], [5.37, 1.8, 24.6], [5.39, 5.39, 6.84], [3.6, 3.59, 6.67], [3.6, 3.6, 9.21], [5.39, 5.39, 9.27], [5.39, 5.39, 11.79], [3.59, 3.59, 11.79], [3.59, 3.59, 14.33], [5.39, 5.39, 14.33], [5.39, 5.39, 16.88], [3.59, 3.59, 16.88], [3.59, 3.59, 19.42], [5.39, 5.39, 19.42], [5.39, 5.38, 22.03], [3.59, 3.58, 21.93], [3.6, 3.58, 24.36], [5.33, 5.45, 24.45], [5.39, 8.99, 6.84], [3.6, 7.19, 6.67], [3.6, 7.19, 9.21], [5.39, 8.98, 9.27], [5.39, 8.98, 11.79], [3.59, 7.19, 11.79], [3.59, 7.19, 14.33], [5.39, 8.98, 14.33], [5.39, 8.98, 16.88], [3.59, 7.19, 16.88], [3.59, 7.19, 19.42], [5.39, 8.98, 19.42], [5.41, 9.02, 22.05], [3.59, 7.19, 21.86], [3.59, 7.2, 24.28], [5.35, 8.95, 24.49], [3.41, 7.05, 50.93], [3.9, 7.06, 49.44], [4.96, 3.06, 49.18], [4.98, 5.68, 49.18], [2.49, 7.05, 48.36], [5.84, 4.36, 48.1], [0.05, 3.06, 47.75], [0.05, 5.67, 47.73], [1.09, 7.06, 47.02], [4.8, 4.37, 46.59], [2.37, 8.4, 46.03], [2.36, 5.71, 46.03], [3.26, 4.36, 45.7], [0.16, 7.06, 45.22], [3.82, 4.37, 44.1], [7.0, 7.08, 43.52], [6.1, 3.05, 43.16], [6.03, 5.74, 43.14], [1.27, 7.1, 42.6], [4.75, 4.37, 42.37], [3.59, 3.03, 41.69], [3.6, 5.72, 41.69], [2.45, 7.06, 41.01], [5.92, 4.34, 40.78], [1.08, 8.38, 40.21], [1.16, 5.69, 40.25], [0.19, 4.36, 39.86], [3.37, 7.07, 39.28], [6.96, 4.38, 38.19], [3.78, 7.06, 37.61], [4.74, 3.01, 37.22], [4.69, 5.7, 37.24], [2.32, 7.03, 36.69], [6.04, 4.38, 36.45], [7.18, 3.02, 35.78], [0.0, 5.71, 35.77], [1.15, 7.07, 35.09], [4.86, 4.42, 34.86], [2.44, 8.45, 34.34], [2.51, 5.75, 34.3], [3.41, 4.39, 33.94], [0.23, 7.07, 33.36], [3.79, 4.38, 32.23], [6.88, 6.92, 31.77], [5.79, 2.72, 31.38], [6.19, 5.43, 31.5], [1.22, 7.05, 30.84], [4.74, 4.32, 30.49], [3.57, 3.05, 29.73], [3.84, 5.81, 29.74], [2.3, 6.96, 29.36], [6.17, 4.15, 29.15], [1.35, 8.08, 28.11], [1.49, 5.42, 28.48], [0.4, 4.08, 28.1], [7.11, 4.16, 26.6], [3.41, 1.66, 50.93], [3.9, 1.67, 49.44], [4.96, 8.45, 49.18], [4.98, 0.29, 49.18], [2.49, 1.66, 48.36], [5.84, 9.75, 48.1], [0.05, 8.45, 47.75], [0.05, 0.28, 47.73], [1.09, 1.67, 47.02], [4.8, 9.76, 46.59], [2.37, 3.01, 46.03], [2.36, 0.32, 46.03], [3.26, 9.75, 45.7], [0.16, 1.67, 45.22], [3.82, 9.76, 44.1], [7.0, 1.69, 43.52], [6.1, 8.44, 43.16], [6.03, 0.35, 43.14], [1.27, 1.71, 42.6], [4.75, 9.76, 42.37], [3.59, 8.42, 41.69], [3.6, 0.33, 41.69], [2.45, 1.67, 41.01], [5.92, 9.73, 40.78], [1.08, 2.99, 40.21], [1.16, 0.3, 40.25], [0.19, 9.75, 39.86], [3.37, 1.68, 39.28], [6.96, 9.77, 38.19], [3.78, 1.67, 37.61], [4.74, 8.4, 37.22], [4.69, 0.31, 37.24], [2.32, 1.64, 36.69], [6.04, 9.77, 36.45], [7.18, 8.41, 35.78], [0.0, 0.32, 35.77], [1.15, 1.68, 35.09], [4.86, 9.81, 34.86], [2.44, 3.06, 34.34], [2.51, 0.36, 34.3], [3.41, 9.78, 33.94], [0.23, 1.68, 33.36], [3.81, 9.76, 32.24], [6.89, 1.54, 31.77], [5.8, 8.1, 31.38], [6.24, 0.04, 31.41], [1.3, 1.82, 31.0], [4.73, 9.67, 30.48], [3.51, 8.43, 29.72], [3.88, 0.43, 29.78], [2.34, 1.58, 29.51], [6.08, 9.48, 29.08], [1.38, 2.6, 28.21], [1.44, 10.76, 28.89], [0.39, 9.59, 28.15], [0.05, 10.13, 26.7]], "relaxed_positions_A": [[1.8, 1.8, 6.84], [0.0, 10.78, 6.67], [0.01, 0.01, 9.21], [1.8, 1.79, 9.27], [1.8, 1.8, 11.79], [0.0, 0.0, 11.79], [0.0, 0.0, 14.33], [1.8, 1.8, 14.33], [1.8, 1.8, 16.88], [0.0, 0.0, 16.88], [0.0, 0.0, 19.42], [1.8, 1.8, 19.42], [1.77, 1.79, 22.05], [0.0, 0.01, 22.01], [7.19, 10.73, 24.65], [1.82, 1.8, 24.66], [1.8, 5.39, 6.84], [0.0, 3.59, 6.67], [0.01, 3.6, 9.21], [1.8, 5.39, 9.27], [1.8, 5.39, 11.79], [0.0, 3.59, 11.79], [0.0, 3.59, 14.33], [1.8, 5.39, 14.33], [1.8, 5.39, 16.88], [0.0, 3.59, 16.88], [0.0, 3.59, 19.42], [1.8, 5.39, 19.42], [1.8, 5.38, 21.99], [7.19, 3.59, 22.01], [7.16, 3.64, 24.57], [1.84, 5.44, 24.53], [1.8, 8.99, 6.84], [0.0, 7.19, 6.67], [0.01, 7.19, 9.21], [1.8, 8.98, 9.27], [1.8, 8.98, 11.79], [0.0, 7.19, 11.79], [0.0, 7.19, 14.33], [1.8, 8.98, 14.33], [1.8, 8.98, 16.88], [0.0, 7.19, 16.88], [0.0, 7.19, 19.42], [1.8, 8.98, 19.42], [1.79, 9.0, 21.99], [0.0, 7.19, 21.93], [7.19, 7.18, 24.32], [1.85, 8.94, 24.5], [5.39, 1.8, 6.84], [3.6, 10.78, 6.67], [3.6, 0.01, 9.21], [5.39, 1.79, 9.27], [5.39, 1.8, 11.79], [3.59, 0.0, 11.79], [3.59, 0.0, 14.33], [5.39, 1.8, 14.33], [5.39, 1.8, 16.88], [3.59, 0.0, 16.88], [3.59, 0.0, 19.42], [5.39, 1.8, 19.42], [5.42, 1.79, 22.04], [3.6, 0.02, 21.95], [3.6, 0.0, 24.35], [5.37, 1.8, 24.65], [5.39, 5.39, 6.84], [3.6, 3.59, 6.67], [3.6, 3.6, 9.21], [5.39, 5.39, 9.27], [5.39, 5.39, 11.79], [3.59, 3.59, 11.79], [3.59, 3.59, 14.33], [5.39, 5.39, 14.33], [5.39, 5.39, 16.88], [3.59, 3.59, 16.88], [3.59, 3.59, 19.42], [5.39, 5.39, 19.42], [5.39, 5.38, 21.99], [3.59, 3.58, 21.95], [3.6, 3.59, 24.36], [5.34, 5.45, 24.49], [5.39, 8.99, 6.84], [3.6, 7.19, 6.67], [3.6, 7.19, 9.21], [5.39, 8.98, 9.27], [5.39, 8.98, 11.79], [3.59, 7.19, 11.79], [3.59, 7.19, 14.33], [5.39, 8.98, 14.33], [5.39, 8.98, 16.88], [3.59, 7.19, 16.88], [3.59, 7.19, 19.42], [5.39, 8.98, 19.42], [5.4, 9.0, 22.0], [3.59, 7.19, 21.89], [3.6, 7.19, 24.28], [5.36, 8.94, 24.53], [3.43, 7.03, 50.92], [3.92, 7.03, 49.43], [4.97, 3.03, 49.17], [5.0, 5.65, 49.17], [2.5, 7.02, 48.34], [5.86, 4.33, 48.09], [0.07, 3.03, 47.73], [0.07, 5.64, 47.72], [1.11, 7.03, 47.0], [4.82, 4.34, 46.58], [2.39, 8.37, 46.02], [2.38, 5.69, 46.02], [3.28, 4.34, 45.68], [0.18, 7.03, 45.2], [3.84, 4.34, 44.09], [7.02, 7.05, 43.51], [6.12, 3.03, 43.14], [6.05, 5.72, 43.13], [1.29, 7.08, 42.59], [4.77, 4.34, 42.36], [3.61, 3.0, 41.68], [3.62, 5.69, 41.67], [2.47, 7.04, 41.0], [5.94, 4.31, 40.76], [1.1, 8.35, 40.2], [1.18, 5.66, 40.23], [0.21, 4.33, 39.84], [3.39, 7.05, 39.27], [6.97, 4.35, 38.17], [3.8, 7.04, 37.59], [4.76, 2.98, 37.2], [4.7, 5.67, 37.23], [2.34, 7.0, 36.68], [6.06, 4.35, 36.44], [7.2, 2.99, 35.76], [0.02, 5.69, 35.75], [1.17, 7.05, 35.08], [4.88, 4.39, 34.84], [2.46, 8.42, 34.32], [2.52, 5.73, 34.29], [3.42, 4.36, 33.93], [0.25, 7.04, 33.35], [3.81, 4.35, 32.24], [6.9, 6.92, 31.74], [5.82, 2.73, 31.37], [6.18, 5.44, 31.47], [1.22, 7.06, 30.79], [4.75, 4.31, 30.45], [3.57, 3.05, 29.72], [3.82, 5.8, 29.76], [2.29, 6.96, 29.3], [6.13, 4.15, 29.11], [1.33, 8.08, 28.08], [1.47, 5.42, 28.47], [0.39, 4.08, 28.07], [7.11, 4.16, 26.57], [3.43, 1.63, 50.92], [3.92, 1.64, 49.43], [4.97, 8.43, 49.17], [5.0, 0.26, 49.17], [2.5, 1.63, 48.34], [5.86, 9.73, 48.09], [0.07, 8.42, 47.73], [0.07, 0.25, 47.72], [1.11, 1.64, 47.0], [4.82, 9.73, 46.58], [2.39, 2.98, 46.02], [2.38, 0.3, 46.02], [3.28, 9.73, 45.68], [0.18, 1.64, 45.2], [3.84, 9.73, 44.09], [7.02, 1.66, 43.51], [6.12, 8.42, 43.14], [6.05, 0.33, 43.13], [1.29, 1.69, 42.59], [4.77, 9.74, 42.36], [3.61, 8.39, 41.68], [3.62, 0.3, 41.67], [2.47, 1.65, 41.0], [5.94, 9.7, 40.76], [1.1, 2.96, 40.2], [1.18, 0.27, 40.23], [0.21, 9.72, 39.84], [3.39, 1.66, 39.27], [6.97, 9.74, 38.17], [3.8, 1.65, 37.59], [4.76, 8.37, 37.2], [4.7, 0.28, 37.23], [2.34, 1.61, 36.68], [6.06, 9.74, 36.44], [7.2, 8.38, 35.76], [0.02, 0.3, 35.75], [1.17, 1.65, 35.08], [4.88, 9.78, 34.84], [2.46, 3.03, 34.32], [2.52, 0.34, 34.29], [3.42, 9.75, 33.93], [0.25, 1.65, 33.35], [3.82, 9.74, 32.24], [6.9, 1.54, 31.74], [5.82, 8.12, 31.38], [6.23, 0.05, 31.39], [1.31, 1.81, 30.97], [4.74, 9.65, 30.44], [3.51, 8.42, 29.71], [3.88, 0.42, 29.8], [2.34, 1.57, 29.47], [6.06, 9.47, 29.05], [1.34, 2.59, 28.21], [1.42, 10.75, 28.88], [0.38, 9.6, 28.12], [0.05, 10.15, 26.67]], "largest_force_eV_per_A": 0.076}, "run_times": ["structure search with the learned potential PET-MAD and D3 (208 atoms): 445 s on 16 vCPUs (AMD EPYC).", "r²SCAN+rVV10 potentials and edges of a bulk crystal in our DFT code, 2 runs (2 to 28 atoms): 7 to 12 s each on 16 vCPUs (AMD EPYC, Intel Xeon).", "HSE06 band edges of a bulk crystal in our DFT code (2 atoms): 4 s on 16 vCPUs (AMD EPYC).", "HSE06 band edges of a bulk crystal in our DFT code (28 atoms): 8 s on 60 vCPUs (AMD EPYC).", "r²SCAN+rVV10 relaxation of a slab in our DFT code, 3 runs (96 to 208 atoms): 32 to 725 s each on 16 vCPUs (AMD EPYC, Intel Xeon).", "r²SCAN+rVV10 single point of a slab in our DFT code, 3 runs (96 to 208 atoms): 31 to 185 s each on 16 vCPUs (AMD EPYC, Intel Xeon)."]}